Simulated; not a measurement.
{"formula": "Fr3RhF6", "space_group": "Fm-3m", "property": "relaxed structure and formation energy", "method": {"name": "r²SCAN", "program": "dft", "known_error": "On oxides and halides in our tests, it missed measured formation enthalpies by 0.07 eV per atom and volumes by 1% on average."}, "notes": ["A learned potential took the relaxation's first steps, and DFT finished it. No distortion of lower symmetry was looked for, except any that an order of spins or orbitals brings, so the crystal may be unstable against one.", "The values with spin–orbit coupling rest on a further run, with no atom moved. All the others leave it out.", "The hull is built from a list of measured and predicted phases of these elements, in the same method. Most of those were relaxed by a learned potential and then loosely by DFT, which in a few left the potential's cell as it was.", "A label such as Fr1 counts that element's sites, in the structure's order.", "The formation energy is relative to bcc Fr (a calculated form, as the solid has never been made), fcc Rh and F₂ molecules.", "Nearly all the compounds of Fr from which the hull is built are copies of like elements' compounds, so a missing competing phase is likelier than usual.", "Francium has no stable isotope, so this crystal is radioactive.", "In our tests on compounds of Rh, Ir, Pd, Pt or Au with oxygen or a halogen, the gap in r²SCAN was typically 30 to 50% narrower than HSE06's, which may itself be too wide.", "With spin–orbit coupling a gap in r²SCAN is usually too narrow, so it needn't be nearer the real one than the gap without."], "structure": {"cell": {"a": 9.657}, "sites": [["Fr", "4a", 0, 0, 0], ["Fr", "8c", 0.25, 0.25, 0.25], ["Rh", "4b", 0.5, 0.5, 0.5], ["F", "24e", 0.2943, 0, 0]], "relaxed_in": "r²SCAN", "before_relaxation": {"source": "a guess, made by putting other elements into another crystal's structure, with its cell estimated from like compounds, by learned potentials and a fit to DFT's volumes", "space_group": "Fm-3m", "cell": {"a": 9.682}, "sites": [["Fr", "4a", 0, 0, 0], ["Fr", "8c", 0.25, 0.25, 0.25], ["Rh", "4b", 0.5, 0.5, 0.5], ["F", "24e", 0.2906, 0, 0]]}}, "values": {"formation_energy_eV_per_atom": -2.551, "energy_above_hull_meV_per_atom": 0, "band_gap_eV": 2.82, "gap_is_direct": true, "least_direct_gap_eV": 2.82, "density_g_per_cm3": 6.53, "volume_Å3_per_atom": 22.52, "magnetic_order": "none", "formation_energy_with_spin_orbit_eV_per_atom": -2.555, "band_gap_with_spin_orbit_eV": 2.7, "least_direct_gap_with_spin_orbit_eV": 2.7, "dimensions_of_bonding": 3, "is_polar": false, "nearest_neighbours_Å": {"Rh–F": 1.99, "Fr–F": 2.84}, "neighbours": {"Fr1": "6 F at 2.84 Å [FrF₆ octahedron]", "Fr2": "12 F at 3.44 Å [distorted FrF₁₂ cuboctahedron]", "Rh": "6 F at 1.99 Å [RhF₆ octahedron]", "F": "1 Rh at 1.99 Å and 5 Fr (1 at 2.84 and 4 at 3.44 Å)"}, "lowest_mixture_of_other_formulas": [{"formula": "Fr2RhF5", "space_group": "P4/mmm", "share_of_atoms": 0.8, "formation_energy_eV_per_atom": -2.44, "structure_is_by_analogy": true}, {"formula": "FrF", "space_group": "Fm-3m", "share_of_atoms": 0.2, "formation_energy_eV_per_atom": -2.761, "structure_is_by_analogy": true}], "energy_above_that_mixture_meV_per_atom": -47}, "notes_on_the_results": {"notes": ["Another structure of this formula, one built by analogy with a form of Cs₃RhF₆, in space group C2/m, lies 3 meV per atom below the crystal, which counts as a tie, and has nearly the same volume.", "The relaxed crystal is itself among the listed phases, one built by analogy with a form of Cs₃CoF₆.", "No moments survive from a start with parallel spins.", "The band gap is direct, at X."]}, "run_times": {"relaxation_and_ground_state": ["The learned potential PET-MAD, first guess at the structure, which DFT may not use (10 atoms): 10 s on 4 vCPUs (AMD EPYC).", "r²SCAN single point, 3 runs (10 atoms): from 4 s (3×3×3 k-mesh) to 27 s (4×4×4 k-mesh, spin-polarised) on 4 vCPUs (Intel Xeon), summing to 41 s.", "r²SCAN relaxation (10 atoms, 4×4×4 k-mesh, 4 steps): 26 s on 4 vCPUs (Intel Xeon).", "r²SCAN single point with band energies, 2 runs (10 atoms, 4×4×4 k-mesh): 7 s (bands at 5 k-points) and 16 s (bands at 20 k-points) on 4 vCPUs (Intel Xeon).", "r²SCAN+SOC single point with band energies (10 atoms, 3×3×3 k-mesh, bands at 9 k-points): 44 s on 4 vCPUs (Intel Xeon).", "r²SCAN+SOC single point with band energies (10 atoms, 3×3×3 k-mesh, with a search for the band edges over many further k-points): 52 s on 16 vCPUs (Intel Xeon).", "Together these used 23 vCPU-minutes."]}}